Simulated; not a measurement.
{"material": "F-43m GaAs(110) on Pnnm RuAs₂(010)", "family": "junctions of semiconductors and insulators", "design": {"substrate": "RuAs2", "film": "GaAs", "fit": 1}, "method": "One abrupt interface between two stoichiometric slabs in vacuum, at 0 K, with the film strained to the substrate. Indices are on the axes of each space group's standard setting. Each crystal was relaxed beforehand in r²SCAN+rVV10 in VASP. The learned potential PET-MAD ranked its faces and endings, and with D3 chose the arrangement, and but for magnetic metals and some other magnets set the film's thinning and inner displacements and each slab's far face, which DFT holds as they are. r²SCAN+rVV10 in our DFT code (PAW, 480 eV, dipole correction) relaxed up to 6 Å on each side of the interface, and the same atoms of each slab alone, for up to three pairs of endings. The values are those of the pair with the highest work of separation less the cost of its two cuts, which is the potential's less what the bare slabs gain in DFT. Band edges are those of the unstrained bulk crystals in HSE06, plus any spin–orbit shift from r²SCAN in VASP, lined up by the atoms' potentials in each slab's middle, and followed to the interface along any field there.", "check_against_measurements": {"summary": "The valence offsets were compared with published measurements on 103 pairs, whatever face was measured, and the conduction offsets on 40, many of them derived from measured gaps. They were 0.91 and 0.93 eV off (root mean square). Half of the valence offsets were within 0.38 eV, but 19 missed by over 1 eV, and the worst by 3.9 eV. Sorted afterwards, those with a face that is said to be made neutral by a partly filled plane, or with a warning of a field, did no better than predicting no change, and those with a gap of over 6 eV were about 1.2 eV off. The work and the dipole are unchecked. About a fifth of the library was added after this comparison: most of its magnets, ordered alloys and semimetals, every crystal of over 24 atoms, and those with Pr, Nd or a noble gas.", "properties": {"valence offset": {"bar": "missed, with a mean error in a change of 0.92 eV, against a bar of 0.35 and 1.76 for predicting no change", "least_change_taken_as_resolved": "0.95 eV"}, "conduction offset": {"bar": "missed, with a mean error in a change of 0.70 eV, against a bar of 0.35 and 1.42 for predicting no change", "least_change_taken_as_resolved": "0.95 eV"}}}, "known_limit": "Our DFT code often warns that a k-mesh, which is shifted off Γ, lacks the crystal's symmetry. For 107 bulk crystals with that warning, the HSE06 gaps were within 0.1 eV of VASP's. Its effect on the slabs is untested.", "warnings": ["Nothing tests how far the two crystals would react in time, or whether this interface could be grown. Other faces, endings or oxygen contents can give very different values."], "substrate": {"formula": "RuAs2", "space_group": "Pnnm", "lattice_lengths_A": [5.427, 6.193, 2.992], "face": "(010)", "cells_in_the_ending": 1, "outer_planes_before_relaxing": "As, Ru at 0.8 Å, As at 1.7 Å", "on_the_relaxed_bare_face": "each element's outermost atom lies at a depth of 0.0 Å for As and 1.0 Å for Ru", "hse06_gap_eV": 1.0, "r2scan_rvv10_gap_without_spin_orbit_coupling_eV": 0.62, "spin_orbit_coupling_included": true, "bare_ionisation_energy_eV": 5.89, "bare_electron_affinity_eV": 4.89}, "film": {"formula": "GaAs", "space_group": "F-43m", "lattice_lengths_A": [5.65, 5.65, 5.65], "face": "(110)", "cells_in_the_ending": 1, "outer_planes_before_relaxing": "GaAs, GaAs at 2.0 Å", "on_the_relaxed_bare_face": "each element's outermost atom lies at a depth of 0.0 Å for As and 0.7 Å for Ga", "note": "The lattice lengths are the unstrained crystal's, and the bare levels the strained film's.", "hse06_gap_eV": 1.31, "r2scan_rvv10_gap_without_spin_orbit_coupling_eV": 1.02, "spin_orbit_coupling_included": true, "bare_ionisation_energy_eV": 5.13, "bare_electron_affinity_eV": 3.83}, "fit": "3 cells of GaAs(110) on 4 of RuAs₂(010), with [001] along [100], in 64.9 Å² and 168 atoms; the film is strained by −0.1% and −3.9% in the plane and +1.7% along its normal", "values": {"valence_offset_eV": 0.73, "conduction_offset_eV": 1.04, "work_of_separation_J_per_m2": 1.54, "shortest_distance_across_A": 2.46, "interface_dipole_eV": -0.02, "alignment": "staggered (type II), with the lower conduction edge in RuAs₂ and the higher valence edge in GaAs"}, "standard_errors": {}, "definitions": {"valence_offset_eV": "The film's valence edge less the substrate's.", "conduction_offset_eV": "The film's conduction edge less the substrate's.", "work_of_separation_J_per_m2": "The energy to part the interface into two relaxed slabs, with the film still strained.", "shortest_distance_across_A": "The shortest distance between an atom of the substrate and one of the film.", "interface_dipole_eV": "How far joining raises the film's levels against the substrate's, from where a common vacuum level puts them."}, "search": ["the learned potential PET-MAD, with D3's dispersion, relaxed 32 placings, and has a work of separation of 1.64 J/m² for this one", "RuAs₂ ends, before relaxing and in one cell of its face, in As, Ru at 0.8 Å, As at 1.7 Å", "GaAs ends, before relaxing and in one cell of its face, in GaAs, GaAs at 2.0 Å"], "other_endings": [], "bonding": "shortest distance across 2.46 Å (Ga–As, the film's atom first); contacts within 1.17 times their covalent radii and 0.7 Å of both atoms' shortest: Ga–As 6.2 per nm² at 2.46–2.80 Å, As–Ru 4.6 per nm² at 2.57–2.70 Å", "structure": {"cell_A": [[0.0, 5.427, 0.0], [-11.967, 0.0, 0.0], [0.0, 0.0, 61.44]], "symbols": "As Ru As As Ru As As Ru As As Ru As As Ru As As Ru As As Ru As As Ru As As Ru As As Ru As As Ru As As Ru As As Ru As As Ru As As Ru As As Ru As As Ru As As Ru As As Ru As As Ru As As Ru As As Ru As As Ru As As Ru As As Ru As As Ru As As Ru As As Ru As As Ru As As Ru As As Ru As As Ru As Ga As Ga As Ga As Ga As Ga As Ga As Ga As Ga As Ga As Ga As Ga As Ga As Ga As Ga As Ga As Ga As Ga As Ga As Ga As Ga As Ga As Ga As Ga As Ga As Ga As Ga As Ga As Ga As Ga As Ga As Ga As Ga As Ga As Ga As Ga As Ga As", "substrate_atoms": 96, "positions_from_the_learned_potential_A": [[-8.97, 4.52, 6.9], [-7.48, 2.79, 7.84], [-8.97, 0.96, 8.55], [-7.47, 3.65, 10.02], [-8.97, 0.01, 10.84], [-7.47, 1.77, 11.67], [-8.98, 4.5, 13.1], [-7.48, 2.71, 13.92], [-8.98, 0.93, 14.75], [-7.48, 3.64, 16.19], [-8.98, 0.0, 17.02], [-7.48, 1.79, 17.85], [-8.98, 4.5, 19.29], [-7.48, 2.71, 20.11], [-8.98, 0.93, 20.94], [-7.48, 3.64, 22.38], [-8.98, 0.0, 23.21], [-7.48, 1.79, 24.04], [-8.98, 4.47, 25.44], [-7.47, 2.72, 26.27], [-8.98, 0.92, 27.06], [-7.49, 3.67, 28.48], [-8.98, 0.03, 29.22], [-7.6, 1.85, 30.1], [-5.98, 4.52, 6.9], [-4.49, 2.79, 7.84], [-5.98, 0.96, 8.55], [-4.48, 3.65, 10.02], [-5.98, 0.01, 10.84], [-4.48, 1.77, 11.67], [-5.98, 4.5, 13.1], [-4.49, 2.71, 13.92], [-5.98, 0.93, 14.75], [-4.49, 3.64, 16.19], [-5.98, 0.0, 17.02], [-4.49, 1.79, 17.85], [-5.98, 4.5, 19.29], [-4.49, 2.71, 20.11], [-5.98, 0.93, 20.94], [-4.49, 3.64, 22.38], [-5.98, 0.0, 23.21], [-4.49, 1.79, 24.04], [-5.98, 4.51, 25.48], [-4.49, 2.73, 26.32], [-5.97, 0.93, 27.14], [-4.51, 3.7, 28.59], [-6.09, 0.05, 29.41], [-4.59, 1.81, 30.17], [-2.99, 4.52, 6.9], [-1.5, 2.79, 7.84], [-2.98, 0.96, 8.55], [-1.49, 3.65, 10.02], [-2.99, 0.01, 10.84], [-1.49, 1.77, 11.67], [-2.99, 4.5, 13.1], [-1.5, 2.71, 13.92], [-2.99, 0.93, 14.75], [-1.5, 3.64, 16.19], [-2.99, 0.0, 17.02], [-1.5, 1.79, 17.85], [-2.99, 4.5, 19.29], [-1.5, 2.71, 20.11], [-2.99, 0.93, 20.94], [-1.5, 3.64, 22.38], [-2.99, 0.0, 23.21], [-1.5, 1.79, 24.04], [-3.0, 4.52, 25.5], [-1.5, 2.73, 26.32], [-2.99, 0.94, 27.18], [-1.48, 3.7, 28.59], [-3.0, 0.08, 29.49], [-1.41, 1.81, 30.17], [-11.96, 4.52, 6.9], [-10.47, 2.79, 7.84], [-11.96, 0.96, 8.55], [-10.46, 3.65, 10.02], [-11.96, 0.01, 10.84], [-10.46, 1.77, 11.67], [0.0, 4.5, 13.1], [-10.47, 2.71, 13.92], [0.0, 0.93, 14.75], [-10.47, 3.64, 16.19], [0.0, 0.0, 17.02], [-10.47, 1.79, 17.85], [0.0, 4.5, 19.29], [-10.47, 2.71, 20.11], [0.0, 0.93, 20.94], [-10.47, 3.64, 22.38], [0.0, 0.0, 23.21], [-10.47, 1.79, 24.04], [-0.01, 4.51, 25.48], [-10.49, 2.72, 26.27], [-0.02, 0.93, 27.14], [-10.46, 3.67, 28.48], [-11.87, 0.05, 29.41], [-10.35, 1.85, 30.1], [-7.01, 0.88, 53.87], [-5.01, 2.05, 54.54], [-5.01, 3.17, 52.34], [-7.0, 4.55, 52.22], [-7.0, 0.48, 50.2], [-5.01, 1.86, 50.24], [-5.0, 3.18, 48.19], [-7.0, 4.55, 48.19], [-7.0, 0.47, 46.16], [-5.0, 1.84, 46.16], [-5.0, 3.18, 44.13], [-7.0, 4.55, 44.13], [-7.0, 0.47, 42.1], [-5.0, 1.84, 42.1], [-5.0, 3.18, 40.06], [-7.0, 4.55, 40.06], [-7.0, 0.47, 38.03], [-5.0, 1.84, 38.03], [-5.03, 3.22, 36.06], [-7.02, 4.58, 35.96], [-6.98, 0.48, 33.86], [-4.99, 1.81, 34.11], [-4.92, 3.19, 32.18], [-6.86, 4.61, 31.78], [-11.0, 0.88, 53.87], [-9.0, 2.05, 54.54], [-9.0, 3.17, 52.34], [-10.99, 4.55, 52.22], [-10.99, 0.48, 50.2], [-8.99, 1.86, 50.24], [-8.99, 3.18, 48.19], [-10.99, 4.55, 48.19], [-10.99, 0.47, 46.16], [-8.99, 1.84, 46.16], [-8.99, 3.18, 44.13], [-10.99, 4.55, 44.13], [-10.99, 0.47, 42.1], [-8.99, 1.84, 42.1], [-8.99, 3.18, 40.06], [-10.99, 4.55, 40.06], [-10.99, 0.47, 38.03], [-8.99, 1.84, 38.03], [-8.99, 3.17, 35.99], [-10.96, 4.58, 35.96], [-11.0, 0.48, 33.87], [-8.99, 1.85, 33.93], [-9.0, 3.28, 31.96], [-11.13, 4.61, 31.79], [-3.02, 0.88, 53.87], [-1.02, 2.05, 54.54], [-1.02, 3.17, 52.34], [-3.01, 4.55, 52.22], [-3.01, 0.48, 50.2], [-1.02, 1.86, 50.24], [-1.02, 3.18, 48.19], [-3.01, 4.55, 48.19], [-3.01, 0.47, 46.16], [-1.02, 1.84, 46.16], [-1.02, 3.18, 44.13], [-3.01, 4.55, 44.13], [-3.01, 0.47, 42.1], [-1.02, 1.84, 42.1], [-1.02, 3.18, 40.06], [-3.01, 4.55, 40.06], [-3.01, 0.47, 38.03], [-1.02, 1.84, 38.03], [-0.99, 3.22, 36.06], [-3.01, 4.55, 36.01], [-3.01, 0.45, 33.97], [-1.02, 1.81, 34.11], [-1.1, 3.19, 32.19], [-3.01, 4.62, 31.89]], "relaxed_positions_A": [[-8.97, 4.52, 6.9], [-7.48, 2.79, 7.84], [-8.97, 0.96, 8.55], [-7.47, 3.65, 10.02], [-8.97, 0.01, 10.84], [-7.47, 1.77, 11.67], [-8.98, 4.5, 13.1], [-7.48, 2.71, 13.92], [-8.98, 0.93, 14.75], [-7.48, 3.64, 16.19], [-8.98, 0.0, 17.02], [-7.48, 1.79, 17.85], [-8.98, 4.5, 19.29], [-7.48, 2.71, 20.11], [-8.98, 0.93, 20.94], [-7.48, 3.64, 22.38], [-8.98, 0.0, 23.21], [-7.48, 1.79, 24.04], [-8.97, 4.46, 25.45], [-7.46, 2.7, 26.28], [-8.97, 0.91, 27.07], [-7.48, 3.62, 28.52], [-8.96, 0.0, 29.22], [-7.57, 1.79, 30.18], [-5.98, 4.52, 6.9], [-4.49, 2.79, 7.84], [-5.98, 0.96, 8.55], [-4.48, 3.65, 10.02], [-5.98, 0.01, 10.84], [-4.48, 1.77, 11.67], [-5.98, 4.5, 13.1], [-4.49, 2.71, 13.92], [-5.98, 0.93, 14.75], [-4.49, 3.64, 16.19], [-5.98, 0.0, 17.02], [-4.49, 1.79, 17.85], [-5.98, 4.5, 19.29], [-4.49, 2.71, 20.11], [-5.98, 0.93, 20.94], [-4.49, 3.64, 22.38], [-5.98, 0.0, 23.21], [-4.49, 1.79, 24.04], [-5.98, 4.5, 25.48], [-4.48, 2.73, 26.32], [-5.96, 0.92, 27.14], [-4.5, 3.69, 28.59], [-6.07, 0.05, 29.37], [-4.58, 1.82, 30.18], [-2.99, 4.52, 6.9], [-1.5, 2.79, 7.84], [-2.98, 0.96, 8.55], [-1.49, 3.65, 10.02], [-2.99, 0.01, 10.84], [-1.49, 1.77, 11.67], [-2.99, 4.5, 13.1], [-1.5, 2.71, 13.92], [-2.99, 0.93, 14.75], [-1.5, 3.64, 16.19], [-2.99, 0.0, 17.02], [-1.5, 1.79, 17.85], [-2.99, 4.5, 19.29], [-1.5, 2.71, 20.11], [-2.99, 0.93, 20.94], [-1.5, 3.64, 22.38], [-2.99, 0.0, 23.21], [-1.5, 1.79, 24.04], [-2.99, 4.52, 25.5], [-1.5, 2.73, 26.32], [-2.99, 0.94, 27.18], [-1.47, 3.7, 28.6], [-2.99, 0.09, 29.47], [-1.41, 1.82, 30.19], [-11.96, 4.52, 6.9], [-10.47, 2.79, 7.84], [-11.96, 0.96, 8.55], [-10.46, 3.65, 10.02], [-11.96, 0.01, 10.84], [-10.46, 1.77, 11.67], [0.0, 4.5, 13.1], [-10.47, 2.71, 13.92], [0.0, 0.93, 14.75], [-10.47, 3.64, 16.19], [0.0, 0.0, 17.02], [-10.47, 1.79, 17.85], [0.0, 4.5, 19.29], [-10.47, 2.71, 20.11], [0.0, 0.93, 20.94], [-10.47, 3.64, 22.38], [0.0, 0.0, 23.21], [-10.47, 1.79, 24.04], [-0.0, 4.5, 25.48], [-10.49, 2.71, 26.29], [-0.01, 0.93, 27.14], [-10.46, 3.64, 28.52], [-11.87, 0.06, 29.39], [-10.34, 1.8, 30.16], [-7.02, 0.9, 53.9], [-5.02, 2.08, 54.58], [-5.02, 3.19, 52.37], [-7.01, 4.58, 52.25], [-7.01, 0.51, 50.23], [-5.02, 1.89, 50.27], [-5.02, 3.21, 48.22], [-7.01, 4.58, 48.22], [-7.01, 0.49, 46.19], [-5.02, 1.86, 46.19], [-5.02, 3.21, 44.16], [-7.01, 4.58, 44.16], [-7.01, 0.49, 42.13], [-5.02, 1.86, 42.13], [-5.02, 3.21, 40.1], [-7.01, 4.58, 40.1], [-7.01, 0.49, 38.07], [-5.02, 1.86, 38.07], [-5.04, 3.24, 36.08], [-7.03, 4.61, 35.99], [-7.0, 0.49, 33.89], [-5.0, 1.83, 34.13], [-4.93, 3.2, 32.19], [-6.88, 4.63, 31.8], [-11.01, 0.9, 53.9], [-9.01, 2.08, 54.58], [-9.01, 3.19, 52.37], [-11.0, 4.58, 52.25], [-11.0, 0.51, 50.23], [-9.01, 1.89, 50.27], [-9.01, 3.21, 48.22], [-11.0, 4.58, 48.22], [-11.0, 0.49, 46.19], [-9.01, 1.86, 46.19], [-9.01, 3.21, 44.16], [-11.0, 4.58, 44.16], [-11.0, 0.49, 42.13], [-9.01, 1.86, 42.13], [-9.01, 3.21, 40.1], [-11.0, 4.58, 40.1], [-11.0, 0.49, 38.07], [-9.01, 1.86, 38.07], [-9.0, 3.2, 36.03], [-10.98, 4.61, 35.99], [-11.01, 0.5, 33.91], [-9.01, 1.89, 33.97], [-9.04, 3.33, 32.0], [-11.16, 4.64, 31.82], [-3.03, 0.9, 53.9], [-1.04, 2.08, 54.58], [-1.03, 3.19, 52.37], [-3.03, 4.58, 52.25], [-3.02, 0.51, 50.23], [-1.03, 1.89, 50.27], [-1.03, 3.21, 48.22], [-3.02, 4.58, 48.22], [-3.02, 0.49, 46.19], [-1.03, 1.86, 46.19], [-1.03, 3.21, 44.16], [-3.02, 4.58, 44.16], [-3.02, 0.49, 42.13], [-1.03, 1.86, 42.13], [-1.03, 3.21, 40.1], [-3.02, 4.58, 40.1], [-3.02, 0.49, 38.07], [-1.03, 1.86, 38.07], [-1.01, 3.24, 36.09], [-3.02, 4.57, 36.04], [-3.02, 0.46, 33.99], [-1.04, 1.83, 34.14], [-1.12, 3.2, 32.21], [-3.02, 4.65, 31.9]], "largest_force_eV_per_A": 0.035}, "run_times": ["structure search with the learned potential PET-MAD and D3 (168 atoms): 183 s on 16 vCPUs (AMD EPYC).", "r²SCAN+rVV10 potentials and edges of a bulk crystal in our DFT code, 2 runs (2 to 6 atoms): 9 s each on 16 vCPUs (AMD EPYC, Intel Xeon).", "HSE06 band edges of a bulk crystal in our DFT code, 2 runs (2 to 6 atoms): 8 to 11 s each on 16 vCPUs (AMD EPYC, Intel Xeon).", "r²SCAN+rVV10 relaxation of a slab in our DFT code, 3 runs (72 to 168 atoms): 91 to 772 s each on 16 vCPUs (AMD EPYC, Intel Xeon).", "r²SCAN+rVV10 single point of a slab in our DFT code, 3 runs (72 to 168 atoms): 58 to 357 s each on 16 vCPUs (Intel Xeon)."]}